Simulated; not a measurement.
{"formula": "YRhIn4", "space_group": "Cmcm", "property": "plasma frequency and Fermi velocity", "method": {"name": "r²SCAN", "program": "The DFT code and BoltzTraP2 26.3.1", "known_error": "In our tests on 28 metals, its plasma frequencies missed the measured ones by 13% in the median and were mostly too high, most of all in the magnets Fe and FeSn, at 1.7 and 2.6 times the measured."}, "notes": ["BoltzTraP2 interpolated the bands from 352 irreducible k-points. The sums over the Fermi surface are at 300 K, without spin–orbit coupling. The plasma frequency is Drude's, unscreened. All electrons are taken to have one mean free path λ, which isn't calculated. Correlations that make electrons heavier are left out."], "values": {"plasma_frequency_eV": 4.4, "rms_fermi_velocity_1e5_m_per_s": 6.91, "resistivity_times_mean_free_path_1e-16_ohm_m2": 18.8, "lowest_plasma_frequency_eV": 3.36, "highest_plasma_frequency_eV": 5.17, "resistivity_times_mean_free_path_along_best_axis_1e-16_ohm_m2": 13.6, "resistivity_times_mean_free_path_along_worst_axis_1e-16_ohm_m2": 30.0}, "structure": {"cell": {"a": 4.443, "b": 16.569, "c": 7.369}, "sites": [["Y", "4c", 0, 0.3718, 0.25], ["Rh", "4c", 0, 0.7257, 0.25], ["In", "4a", 0, 0, 0], ["In", "4c", 0, 0.5661, 0.25], ["In", "8f", 0, 0.1836, 0.0477]], "relaxed_in": "r²SCAN", "starting_structure": "a guess, made by putting other elements into a known structure and scaling its cell"}, "ground_state": {"method": "r²SCAN", "program": "dft", "energy_above_hull_meV_per_atom": 41, "magnetic_order": "none"}, "notes_on_the_results": {"notes": ["The plasma frequency is 5.17 eV along a, 4.48 along c and 3.36 along b, with a root mean square of 4.40. On their own k-mesh, these sums have 0.35 states per eV and atom at the Fermi level.", "The resistivity times λ is 13.6 × 10⁻¹⁶ Ω m² along a, 19.0 along c and 30.0 along b, with a harmonic mean of 18.8."]}, "run_times": {"this_property": ["r²SCAN single point with band energies, 5 runs (12 atoms, 162 k-points): from 8 s (bands at 144 k-points) to 33 s (bands at 320 k-points) on 16 vCPUs, summing to 1.8 min.", "BoltzTraP2, band interpolation and Boltzmann transport, 3 runs (12 atoms, 6 bands): from 5 s (80 irreducible k-points) to 8 s (352 irreducible k-points) on 4 vCPUs (AMD EPYC), summing to 19 s.", "Together these used 30 vCPU-minutes."]}}